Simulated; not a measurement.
{"formula": "RbPCl6", "space_group": "C2/c", "property": "band gap", "method": {"name": "HSE06, without phonons or spin–orbit coupling, but for the values that name the coupling", "program": "dft", "known_error": "In our tests on 150 semiconductors to which it gave 1 to 4 eV, HSE06 missed the measured gap by 0.3 eV on average, and was up to about 1 eV too narrow in ionic ones."}, "structure": {"cell": {"a": 11.453, "b": 6.076, "c": 11.592, "beta": 102.28}, "sites": [["Rb", "4e", 0, 0.1158, 0.25], ["P", "4c", 0.25, 0.25, 0], ["Cl", "8f", 0.0831, 0.3748, 0.8955], ["Cl", "8f", 0.1583, 0.0393, 0.54], ["Cl", "8f", 0.2136, 0.4129, 0.1545]], "relaxed_in": "r²SCAN+rVV10", "starting_structure": "a guess, made by putting other elements into another crystal's structure, and relaxing or resizing it with learned potentials"}, "values": {"band_gap_eV": 3.32, "gap_type": "direct", "valence_top_at": "Γ", "conduction_bottom_at": "Γ", "least_direct_gap_eV": 3.32, "band_gap_with_spin_orbit_eV": 3.32}, "ground_state": {"method": "r²SCAN+rVV10", "program": "dft", "energy_above_hull_meV_per_atom": 0, "band_gap_eV": 2.34, "magnetic_order": "none"}, "notes_on_the_results": {"notes": ["Spin–orbit coupling doesn't change the gap in r²SCAN on this structure, and so is taken not to change HSE06's."]}, "run_times": {"this_property": ["HSE06 single point with band energies (16 atoms, 24 k-points, bands at 6 k-points): 32 s on 16 vCPUs (Intel Xeon).", "r²SCAN single point (16 atoms, 24 k-points): 20 s on 4 vCPUs (Intel Xeon).", "r²SCAN single point (16 atoms, 108 k-points): 7 s on 16 vCPUs (AMD EPYC).", "r²SCAN single point with band energies (16 atoms, 24 k-points, bands at 78 k-points): 14 s on 16 vCPUs (Intel Xeon).", "r²SCAN single point with band energies (16 atoms, 24 k-points, bands at 5 k-points): 21 s on 4 vCPUs (Intel Xeon).", "r²SCAN+SOC single point with band energies (16 atoms, 24 k-points, with a search for the band edges over many further k-points): 30 s on 16 vCPUs (Intel Xeon).", "Together these used 25 vCPU-minutes.", "Of these, the runs added for a study of the band edges with spin–orbit coupling (methods run: r²SCAN, r²SCAN+SOC) used 16 vCPU-minutes.", "A calculation may also rest on runs that weren't added for it."]}}